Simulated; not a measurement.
{"material": "amorphous Sb₂₃As₁₂Se₆₅", "family": "chalcogenide glasses", "design": {"Ge": 0, "As": 12, "Sb": 23, "Si": 0, "Ga": 0, "chalcogens": {"Se": 100}}, "nominal_atomic_percent": {"Sb": 23, "As": 12, "Se": 65.0}, "method": "One small cell of this glass. Two learned potentials were used, both NEPs fitted to r²SCAN-D3. The second is the first, fitted further with 1,739 structures of Sb with S, Se or Te. The second quenched this cell from the melt, at the density of its own larger glasses. The first's quench, which is also among the runs, only gave the glass's own record its density. r²SCAN-D3 in the DFT code relaxed the atoms without spin, with the volume held, and HSE06 was run on the result. A gap lies between a cell's highest filled and lowest empty levels at Γ. The gap without tail states leaves about four orbitals per hundred atoms out of each band. The formation energy is from the elements' crystals, with no correction. The quench is many orders of magnitude faster than any real melt's, and the glass has no hydrogen or pores, so a deposited film may be denser or lighter. This composition may crystallise or unmix when it is really melted. The potentials' structures are approximate, which can leave the gaps a little too narrow, and the second's haven't been compared with measurements. No glass with Sb and without Ge was compared with measurements.", "check_against_measurements": "None of these values has been checked against measurements.", "atoms_in_the_cell": {"As": 10, "Sb": 18, "Se": 52}, "shows_crystalline_order": false, "formation_energy_ev_per_atom": -0.115, "r2scan_gap_ev": null, "r2scan_gap_without_tail_states_ev": 1.729, "hse06_gap_ev": null, "hse06_gap_without_tail_states_ev": 2.183, "relaxation": {"converged": true, "largest_force_left_ev_per_angstrom": 0.052}, "structure_from_the_learned_potential": {"cubic_cell_side_angstrom": 13.386, "positions_angstrom": {"As": [[7.84, 3.47, 7.473], [11.398, 9.872, 11.73], [9.233, 9.448, 4.168], [12.888, 1.661, 5.349], [0.353, 5.566, 7.493], [2.306, 13.231, 4.024], [7.473, 6.999, 2.168], [7.037, 3.492, 5.137], [10.804, 4.732, 5.226], [9.731, 5.741, 9.393]], "Sb": [[9.001, 12.392, 10.206], [1.633, 8.71, 0.133], [1.515, 4.355, 11.588], [6.866, 7.81, 11.953], [4.59, 12.272, 6.593], [13.032, 1.287, 9.105], [3.225, 10.03, 9.08], [2.317, 0.792, 11.309], [9.32, 12.642, 6.007], [10.214, 2.921, 11.846], [4.318, 6.048, 8.134], [1.307, 5.358, 4.102], [4.028, 5.524, 0.817], [11.721, 6.414, 13.203], [5.435, 8.674, 5.203], [5.176, 10.94, 0.229], [9.305, 9.159, 7.989], [5.922, 0.681, 2.357]], "Se": [[0.435, 9.991, 3.683], [12.395, 4.211, 3.475], [4.369, 12.143, 3.307], [7.96, 7.879, 5.527], [11.762, 0.028, 3.849], [7.795, 3.73, 11.124], [9.633, 11.941, 0.431], [0.233, 7.109, 5.663], [10.19, 4.505, 0.6], [10.133, 1.062, 9.217], [0.351, 2.15, 12.4], [12.239, 9.596, 1.965], [7.288, 5.742, 7.863], [2.36, 8.91, 2.926], [5.305, 8.44, 8.603], [8.932, 4.182, 3.778], [5.389, 8.133, 2.603], [4.247, 6.402, 5.56], [7.168, 1.115, 5.02], [4.425, 12.361, 9.234], [0.585, 12.533, 10.282], [5.817, 2.386, 8.321], [10.99, 2.671, 6.506], [10.992, 7.14, 7.931], [4.335, 2.716, 2.829], [11.579, 1.263, 1.851], [11.059, 10.753, 9.431], [2.214, 2.366, 9.214], [10.768, 10.186, 5.948], [7.73, 11.829, 7.96], [3.165, 0.941, 5.96], [8.3, 8.636, 0.604], [7.821, 11.381, 4.265], [2.717, 10.999, 12.778], [6.393, 10.315, 11.338], [6.666, 5.285, 0.655], [9.378, 0.747, 1.237], [0.082, 8.818, 11.198], [2.672, 10.486, 6.561], [2.234, 1.767, 2.497], [6.707, 1.772, 10.443], [1.752, 3.93, 6.28], [11.59, 7.377, 2.327], [3.9, 3.662, 12.379], [5.427, 0.095, 13.159], [1.82, 6.853, 8.93], [0.679, 5.493, 0.503], [13.104, 13.245, 6.925], [11.74, 12.092, 12.684], [3.585, 7.364, 12.352], [9.277, 7.552, 10.924], [11.677, 4.586, 10.421]]}}, "structure_relaxed_by_dft": {"cubic_cell_side_angstrom": 13.386, "positions_angstrom": {"As": [[7.923, 3.516, 7.572], [11.446, 9.885, 11.57], [9.42, 9.628, 4.042], [12.883, 1.79, 5.343], [0.476, 5.585, 7.508], [2.353, 13.081, 4.152], [7.2, 6.846, 2.34], [7.062, 3.325, 5.262], [10.737, 4.764, 5.064], [9.319, 5.826, 9.359]], "Sb": [[9.176, 12.357, 10.121], [1.48, 8.726, 0.121], [1.492, 4.207, 11.334], [6.794, 7.829, 12.019], [4.539, 12.14, 6.698], [13.001, 1.31, 9.08], [3.275, 9.956, 9.219], [2.41, 0.715, 11.321], [9.16, 12.983, 6.001], [10.401, 2.658, 11.97], [4.391, 6.145, 8.177], [1.164, 5.55, 4.086], [3.77, 5.504, 0.744], [11.542, 6.196, 12.722], [5.593, 8.728, 5.294], [4.956, 10.87, 0.302], [9.41, 9.093, 7.751], [5.827, 0.735, 2.326]], "Se": [[0.446, 10.562, 2.977], [12.357, 4.231, 3.37], [4.417, 12.121, 3.3], [8.188, 7.927, 5.295], [11.811, 0.103, 3.932], [7.818, 3.213, 11.709], [9.823, 11.755, 0.505], [0.136, 7.211, 5.741], [9.986, 4.524, 0.49], [10.226, 1.151, 9.301], [0.563, 2.126, 12.591], [12.172, 9.403, 1.596], [7.463, 5.883, 7.699], [2.066, 8.946, 3.068], [5.456, 8.46, 8.711], [8.927, 3.735, 3.785], [5.217, 8.19, 2.72], [4.435, 6.465, 5.573], [6.912, 0.943, 5.396], [4.393, 12.346, 9.313], [0.529, 12.567, 10.271], [5.89, 2.678, 8.571], [11.166, 2.937, 6.619], [10.981, 6.966, 8.037], [4.014, 2.609, 2.734], [11.649, 1.2, 1.85], [11.157, 10.716, 9.261], [2.382, 2.428, 9.321], [10.91, 10.21, 5.864], [7.803, 11.826, 7.962], [3.221, 0.893, 6.02], [8.233, 8.344, 0.745], [7.993, 11.565, 4.145], [2.493, 11.136, 12.894], [6.334, 10.33, 11.494], [6.361, 5.152, 0.86], [9.501, 0.594, 1.188], [0.132, 8.861, 11.069], [2.63, 10.316, 6.715], [2.022, 1.423, 2.515], [6.763, 1.526, 10.428], [1.906, 4.122, 6.202], [12.024, 7.282, 2.372], [3.997, 3.932, 12.107], [5.411, 0.004, 13.236], [1.93, 6.864, 8.961], [0.586, 5.762, 0.349], [13.088, 13.326, 6.89], [11.746, 12.188, 12.387], [3.714, 7.706, 12.626], [9.048, 7.845, 10.653], [11.725, 4.538, 10.622]]}}, "notes_on_the_results": {"why_null": "Values of r2scan_gap_ev and hse06_gap_ev that aren't known to be sound are left out."}, "run_times": ["the first learned potential's quench at 0.5 K/ps in LAMMPS, 4 melts to a run, 4 runs (400 atoms): 4,198 to 4,885 s each on 4 vCPUs (AMD EPYC, Intel Xeon).", "the second learned potential's quench at 0.5 K/ps in LAMMPS, 16 melts to a run: 6,777 s on 16 vCPUs (AMD EPYC).", "the second learned potential's quench of small cells in LAMMPS, 6 cells to a run: 142 s on 8 vCPUs (AMD EPYC).", "r²SCAN-D3 relaxation of the atoms in the DFT code, 6 cells to a run: 900 s on 16 vCPUs (Intel Xeon).", "HSE06 single point, 6 cells to a run: 174 s on 16 vCPUs (AMD EPYC).", "r²SCAN-D3 single point, 6 cells to a run: 169 s on 16 vCPUs (Intel Xeon)."]}